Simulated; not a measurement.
{"reaction": "Hf(CH3O)4 + Br → Hf(CH3O)3(HCHO) + HBr", "what": "Abstraction in the gas: Br takes H from C.", "about": "One reaction of two uncharged molecules in the gas. The first is a precursor for atomic layer or chemical vapour deposition, a fragment of one or the product of its earlier exchanges, and the other a co-reactant, etchant, by-product or radical that it may meet. Such reactions run where doses overlap, and are only analogues of those on a surface. The reaction was listed by rule, so the same pair may react faster in another way, and its molecules may never have been made. Each is taken as a monomer, though some, such as BH3 and many of Al's, dimerise. Formulas show which atoms are joined, and no multiple bonds.", "method": {"program": "PySCF 2.15.1, in Gaussian basis sets with density fitting. Elements beyond Kr have scalar-relativistic core potentials, and lighter ones no relativity.", "search": "The learned potential OrbMol-v2 searched each molecule's shapes, conformers and spins. It sought the path from random guesses with the bonds half made, and by drawing the free molecules together, and followed each saddle down on both sides. Isomers of one complex are taken to interconvert freely.", "structures": "The lowest few forms of each molecule and the lowest path's saddles were relaxed in ωB97X-D3(BJ), in def2-TZVP with def2-SVP on C and H. So were that path's intermediates, and the reactants' complex and the deepest one where the potential binds them by over 34 kJ/mol, in one whole spin. That functional also gave the harmonic vibrations (by finite differences), the dipoles, the Mayer bond orders and the Hirshfeld charges, whose free atoms are spherical, spin-restricted Hartree–Fock ones.", "energies": "Single points on those structures in def2-TZVPD, with no counterpoise correction. ωB97M-V is the main method, and each molecule has the spin that is lowest in it. Open shells are unrestricted, and so is a singlet saddle, pair's complex or molecule with a partly filled d shell, where ωB97X-D3(BJ) finds that lower. Those states were tested for stability only in that functional, from which the others start. The d⁰ molecules of Cr, Ru and Os were tested too, unless a doubt says otherwise, but are taken as open shells only where all four functionals prefer that by 8 kJ/mol or more, since exact exchange favours it. Other singlet molecules are restricted and untested. r²SCAN has no exact exchange, and usually puts barriers too low. Spin–orbit coupling is left out, but for the levels of free O, OH and halogen atoms, which are from separate first-order PBE0 runs in our DFT code.", "thermal_terms": "Ideal gases at 1 bar, of rigid rotors with unscaled harmonic vibrations, each in one conformer. The entropy of modes under about 100 cm⁻¹ is damped by Grimme's formula. All the methods share these terms.", "rates": "Transition-state theory from the free reactants over each saddle, with Eckart's tunnelling. That is in series with their meeting, as hard spheres 5 Å across, and with the products' parting, by detailed balance with such a meeting (or for a single product, with its falling apart at kT/h). They're forward rates, in the limit of high pressure, with any complex in a steady state. An error of 10 kJ/mol changes one eightfold at 300 °C. The shared entropies' error can be tenfold too, and isn't in the spread."}, "known_errors": ["Against measurements on small molecules, ωB97M-V missed three of our five marks. Its reaction enthalpies are off by 7 kJ/mol on average (8%) in 27 cases with no transition metal, which passed, and by 20 (24%) in 14 with one, which missed. Its 16 rates of abstraction are off threefold on average, which passed. Its 12 other rates are off twentyfold, and their changes between like cases by 106%, which missed. The worst are its only two of transition metals: Ti(NMe2)4 with NH3 is ten million times too slow, for no known reason, and Fe(CO)4 with H2, which changes spin, 20,000 times too fast. Its 20 activation energies are off by 7 kJ/mol (42%), which missed. In that order CCSD(T), which lacks that Ti case, is off by 6%, 16%, elevenfold, eightfold and 21%. Four more cases have no calculated rate. Nearly all the rates are of silanes and germanes, and none is of Mo, W, Ru, Rh or Ir, nor of an exchange between centres, a silylation, an addition to an oxo or a transfer of O.", "In 47 random cases with a rate, most of them small, a separate search from other random starts gave one over ten times higher in 1 (2%), by 300,000 times, and over ten times lower in 2.", "DFT refines only the potential's lowest saddle for a stage, unless that fails. "], "molecules": {"Hf(CH3O)4": {"spin": "singlet", "reacting_bonds": ["C–H 1.10 Å, order 0.98"], "charges_e": ["Hf +0.88", "C -0.03"], "dipole_D": 0.02, "symmetry_number": 12}, "Br": {"spin": "doublet", "dipole_D": 0.0, "symmetry_number": 1}, "Hf(CH3O)3(HCHO)": {"spin": "doublet", "charges_e": ["Hf +0.89"], "dipole_D": 1.38, "symmetry_number": 1}, "HBr": {"spin": "singlet", "reacting_bonds": ["Br–H 1.42 Å, order 0.99"], "charges_e": ["Br -0.10"], "dipole_D": 0.95, "symmetry_number": 1}}, "reaction_enthalpy_at_298_K_kJ_mol": {"ωB97M-V": 34.0, "PW6B95-D3(BJ)": 25.9, "PBE0-D3(BJ)": 20.4, "r²SCAN-D4": 7.9, "range": "26.1 kJ/mol, 118% of their mean size", "signs": "agree"}, "of_which_zero_point_kJ_mol": -22.4, "reaction_entropy_at_298_K_J_mol_K": 61.0, "ωB97M-V_reaction_free_energy_at_1_bar_kJ_mol": {"100 °C": 11.1, "200 °C": 4.4, "300 °C": -2.5, "400 °C": -9.5}, "paths": [{"whole_spin": "doublet", "tries": 76, "path": "The lowest found. A lower one may exist.", "stages": [{"no_barrier": "On the potential the free products can fall together into the reactants' complex with no barrier. ωB97X-D3(BJ) single points at 19 places on that approach, from +3 to -64 kJ/mol over those molecules in their lowest spins, show none over 4 kJ/mol, though one between two of them wouldn't show, and that functional and basis tend to bind more than ωB97M-V does."}], "lowest_complexes_found": [{"what": "the reactants' complex", "enthalpy_over_the_free_reactants_at_298_K_kJ_mol": {"ωB97M-V": -24.0, "PW6B95-D3(BJ)": -39.2, "PBE0-D3(BJ)": -40.7, "r²SCAN-D4": -58.2, "range": "34.2 kJ/mol, 84% of their mean size", "signs": "agree"}, "entropy_at_298_K_J_mol_K": -112.6, "parting": ["C–H 1.11 Å, order 0.97"], "forming": ["Br–H 3.36 Å, order 0.00"], "other_bonds_between_the_two": ["Hf–Br 2.85 Å, order 0.29", "O–Br 2.45 Å, order 0.38"], "charge_on_the_first_reactants_atoms_e": 0.06, "spin_on_them": 0.4}]}], "rates": {"no_saddle": "The methods enter only by the reaction's free energy, so their agreement says nothing of the rate's error.", "°C": [100, 200, 300, 400], "log10_rate_constant_cm3_per_molecule_and_s": {"ωB97M-V": [-11.1, -10.1, -9.7, -9.5], "PW6B95-D3(BJ)": [-10.1, -9.6, -9.5, -9.4], "PBE0-D3(BJ)": [-9.7, -9.5, -9.5, -9.4], "r²SCAN-D4": [-9.6, -9.5, -9.5, -9.4], "range": [1.5, 0.6, 0.2, 0.1]}, "ωB97M-V_log10_chance_per_collision": [-1.6, -0.6, -0.2, -0.1], "ωB97M-V_limited_at_300_°C_by": "the reactants' meeting, so this is only a ceiling, and the need to line up can make the real rate far lower"}, "run_times": ["search over shapes, conformers and spins, with the learned potential OrbMol-v2, 3 runs (2 to 21 atoms): 14 to 87 s each on 4 vCPUs (AMD EPYC).", "ωB97X-D3(BJ) relaxations and vibrations, and single points in four functionals, in PySCF, 2 runs (20 to 21 atoms): 1,650 to 3,802 s each on 8 vCPUs (AMD EPYC, Intel Xeon).", "ωB97X-D3(BJ) relaxations and vibrations, and single points in four functionals, in PySCF, 2 runs (1 to 2 atoms): 7 to 10 s each on 4 vCPUs (AMD EPYC).", "search for a reaction's path, with the learned potential OrbMol-v2 (22 atoms): 635 s on 16 vCPUs (AMD EPYC).", "ωB97X-D3(BJ) single points along a path, in PySCF (22 atoms): 1,230 s on 16 vCPUs (AMD EPYC).", "ωB97X-D3(BJ) relaxation of a complex, its vibrations, and single points in four functionals, in PySCF (22 atoms): 3,957 s on 16 vCPUs (AMD EPYC)."]}